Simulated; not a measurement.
{"formula": "Sr3In2O5F2", "space_group": "I4/mmm", "property": "infrared spectrum", "method": {"name": "r²SCAN, from the harmonic vibrations at Γ and the Born charges", "program": "dft", "known_error": "In our tests of r²SCAN on 200 measured infrared and Raman lines of 41 crystals, half of the frequencies were within 1.6% and nine in ten within 7%, soft ones worst, but no intensity was compared with a measurement."}, "notes": ["By symmetry, the optical modes are 4A1g + B1g + 5Eg, seen in Raman spectra alone; 5A2u + 6Eu, seen in infrared spectra alone; and B2u, seen in neither.", "Only a few kinds of bond are examined in naming a mode's motion, so it may also stretch others.", "The lines are at their harmonic, transverse frequencies, and a negative one is imaginary. Stability away from Γ wasn't calculated. Intensities are areas, averaged over directions and for a mole of the formula as it's written. A relative one has the largest as 100, and is null where symmetry forbids the line. Brackets give the direction of the field that is absorbed. Only the main shares of the kinetic energy are given.", "The remaining notes are on the crystal's structure and ground state.", "The gap of an oxide of Zn, Cd, In or tetravalent Sn in r²SCAN is often half the real one."], "caution": "Some of these results are doubtful; see the notes after them.", "structure": {"cell": {"a": 4.146, "c": 21.569}, "sites": [["Sr", "2a", 0, 0, 0], ["Sr", "4e", 0, 0, 0.1762], ["In", "4e", 0, 0, 0.4036], ["O", "2b", 0, 0, 0.5], ["O", "8g", 0, 0.5, 0.1089], ["F", "4e", 0, 0, 0.2893]], "relaxed_in": "r²SCAN", "starting_structure": "a guess, made by putting other elements into a known structure and scaling its cell"}, "values": {"infrared_active_lines": 11, "strongest_line_cm-1": null, "as_calculated_for_the_unstable_structure": {"strongest_line_cm-1": 269, "its_intensity_km_per_mol": 1814, "total_intensity_km_per_mol": 6065, "highest_polar_longitudinal_frequency_cm-1": 732, "lines": [{"frequency_cm-1": -80, "symmetry": "Eu (⊥ c)", "relative_intensity": 35, "raman_active": false, "kinetic_energy": "Sr 63%, O 35%"}, {"frequency_cm-1": 31, "symmetry": "Eu (⊥ c)", "relative_intensity": 20, "raman_active": false, "kinetic_energy": "F 70%, Sr 26%"}, {"frequency_cm-1": 38, "symmetry": "Eg", "relative_intensity": null, "raman_active": true, "kinetic_energy": "Sr 62%, In 23%"}, {"frequency_cm-1": 84, "symmetry": "A2u (∥ c)", "relative_intensity": 16, "raman_active": false, "kinetic_energy": "Sr 80%"}, {"frequency_cm-1": 102, "symmetry": "Eg", "relative_intensity": null, "raman_active": true, "kinetic_energy": "F 61%, In 29%"}, {"frequency_cm-1": 115, "symmetry": "Eu (⊥ c)", "relative_intensity": 0, "raman_active": false, "kinetic_energy": "O 51%, Sr 30%, F 18%"}, {"frequency_cm-1": 141, "symmetry": "A2u (∥ c)", "relative_intensity": 0, "raman_active": false, "kinetic_energy": "In 49%, Sr 39%"}, {"frequency_cm-1": 153, "symmetry": "A1g", "relative_intensity": null, "raman_active": true, "kinetic_energy": "Sr 48%, In 33%, O 19%"}, {"frequency_cm-1": 164, "symmetry": "Eu (⊥ c)", "relative_intensity": 0, "raman_active": false, "kinetic_energy": "In 45%, Sr 32%, O 17%"}, {"frequency_cm-1": 170, "symmetry": "Eg", "relative_intensity": null, "raman_active": true, "kinetic_energy": "In 35%, F 35%, Sr 29%"}, {"frequency_cm-1": 177, "symmetry": "B2u", "relative_intensity": null, "raman_active": false, "kinetic_energy": "O 100%"}, {"frequency_cm-1": 187, "symmetry": "B1g", "relative_intensity": null, "raman_active": true, "kinetic_energy": "O 100%"}, {"frequency_cm-1": 200, "symmetry": "A1g", "relative_intensity": null, "raman_active": true, "kinetic_energy": "In 57%, Sr 42%"}, {"frequency_cm-1": 266, "symmetry": "A2u (∥ c)", "relative_intensity": 60, "raman_active": false, "kinetic_energy": "O 40%, Sr 35%, F 20%"}, {"frequency_cm-1": 269, "symmetry": "Eu (⊥ c)", "relative_intensity": 100, "raman_active": false, "kinetic_energy": "O 87%"}, {"frequency_cm-1": 270, "symmetry": "Eg", "relative_intensity": null, "raman_active": true, "kinetic_energy": "O 88%"}, {"frequency_cm-1": 301, "symmetry": "A1g", "relative_intensity": null, "raman_active": true, "kinetic_energy": "F 99%"}, {"frequency_cm-1": 364, "symmetry": "A2u (∥ c)", "relative_intensity": 0, "raman_active": false, "kinetic_energy": "F 55%, O 41%"}, {"frequency_cm-1": 401, "symmetry": "A1g", "relative_intensity": null, "raman_active": true, "kinetic_energy": "O 80%"}, {"frequency_cm-1": 643, "symmetry": "Eu (⊥ c)", "relative_intensity": 87, "raman_active": false, "kinetic_energy": "O 93%", "motion": "stretches In–O"}, {"frequency_cm-1": 644, "symmetry": "Eg", "relative_intensity": null, "raman_active": true, "kinetic_energy": "O 93%", "motion": "stretches In–O"}, {"frequency_cm-1": 710, "symmetry": "A2u (∥ c)", "relative_intensity": 15, "raman_active": false, "kinetic_energy": "O 95%", "motion": "stretches In–O"}]}}, "ground_state": {"method": "r²SCAN", "program": "dft", "energy_above_hull_meV_per_atom": 108, "magnetic_order": "none"}, "notes_on_the_results": {"notes": ["The second strongest line, at 643 cm⁻¹, is 87% as strong as the strongest, so a small error could make them change places. No line or strength counts as a value, since the structure is unstable.", "The Born charges, as means over directions and each element's atoms, are 2.44 for Sr, 3.05 for In, −2.12 for O and −1.42 for F. A line's dipole needn't follow from the mean Born charges, since their principal values run from −2.78 to −1.52 for O and from −2.05 to −1.10 for F.", "An imaginary frequency means that in r²SCAN the crystal would distort along that vibration. Moving the atoms along the vibration at 80i cm⁻¹ would lower the space group to Imm2 or Fmm2, or further, depending on how its components are combined."]}, "run_times": {"this_property": ["r²SCAN DFPT Γ-point phonons, permittivity and Born charges with their ground state (12 atoms, 64 k-points, further k-points of its own for the field's response): 41 s on 16 vCPUs (Intel Xeon)."]}}